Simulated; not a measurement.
{"series": "Core-level shifts of C in cubic BN", "what_changes": "its site, its partner and the charge", "about": "These values are gathered from the members' own records, and the series may have further members that aren't given here. A pair of members is compared in the methods that have both. The methods disagree on it if two put it in opposite orders, each by more than any stated margin, and it's otherwise too close to tell if one is within that margin. Signs are counted likewise. A percentage is null where the mean size is within the margin. Agreement between methods doesn't show that they're right.", "quantities": [{"quantity": "its C 1s shift, against the line of C_N(-1) in the same crystal, in eV", "methods_and_checks": ["Each is a ΔSCF shift in VASP, with a whole core hole, on r²SCAN's structure in a cell of 216 sites, and is positive for a higher binding energy. A small v is a vacancy. This method missed its lab check: r²SCAN's shifts of hosts' atoms were a mean 56% off those measured for the same bonds at surfaces, at interfaces and in films, mostly too large at charged defects and too small at neutral ones, and its shifts of guests were 89% off. That of Si–H in silicon had the wrong sign, and no metal's line was checked."], "members": [{"member": "Be_B–C_B(0)", "note": "The C has 4 N at 1.46 to 1.52 Å.", "r²SCAN": 8.92, "HSE06": 9.09, "PBEsol": 8.61}, {"member": "C_B(+1)", "note": "The C has 4 N at 1.51 Å.", "r²SCAN": 9.69, "HSE06": 9.86, "PBEsol": 9.39}, {"member": "C_B(-1)", "note": "The C has 3 N at 1.48 to 1.49 Å and 1 B at 1.61 Å.", "r²SCAN": 5.37, "HSE06": 5.45, "PBEsol": 5.23}, {"member": "C_B–C_B(0)", "note": "The C has 3 N at 1.47 Å and 1 C at 1.53 Å.", "r²SCAN": 7.71, "HSE06": 7.88, "PBEsol": 7.45}, {"member": "C_B–C_N(0), its first C", "note": "The C has 1 C at 1.50 Å and 3 B at 1.58 Å.", "r²SCAN": 2.08, "HSE06": 2.11, "PBEsol": 2.04}, {"member": "C_B–C_N(0), its second C", "note": "The C has 1 C at 1.50 Å and 3 N at 1.53 Å.", "r²SCAN": 7.67, "HSE06": 7.84, "PBEsol": 7.4}, {"member": "C_B–H_i(-2)", "note": "The C has 1 H at 1.03 Å, 2 N at 1.47 Å and 1 B at 1.59 Å.", "r²SCAN": 2.16, "HSE06": 2.2, "PBEsol": 2.04}, {"member": "C_B–H_i(0)", "note": "The C has 1 H at 1.08 Å and 3 N at 1.48 Å.", "r²SCAN": 5.45, "HSE06": 5.49, "PBEsol": 5.25}, {"member": "C_B–Mg_B(-2)", "note": "The C has 3 N at 1.41 to 1.53 Å and 1 B at 1.59 Å.", "r²SCAN": 4.54, "HSE06": 4.61, "PBEsol": 4.39}, {"member": "C_B–Mg_B(0)", "note": "The C has 4 N at 1.43 to 1.53 Å.", "r²SCAN": 8.97, "HSE06": 9.14, "PBEsol": 8.66}, {"member": "C_B–O_N(0)", "note": "The C has 3 N at 1.46 to 1.47 Å.", "r²SCAN": 3.78, "HSE06": 3.74, "PBEsol": 3.81}, {"member": "C_B–Si_B(0)", "note": "The C has 3 N at 1.49 to 1.53 Å and 1 Si at 1.87 Å.", "r²SCAN": 5.85, "HSE06": 5.95, "PBEsol": 5.7}, {"member": "C_B–v_B(-2)", "note": "The C has 4 N at 1.39 to 1.57 Å.", "r²SCAN": 7.38, "HSE06": 7.57, "PBEsol": 7.05}, {"member": "C_N–H_i(0)", "note": "The C has 1 H at 1.07 Å and 4 B at 1.56 to 1.69 Å.", "r²SCAN": 2.84, "HSE06": 2.87, "PBEsol": 2.78}, {"member": "C_N–O_N(0)", "note": "The C has 4 B at 1.52 to 1.57 Å.", "r²SCAN": 0.89, "HSE06": 0.89, "PBEsol": 0.88}, {"member": "C_N–S_N(0)", "note": "The C has 4 B at 1.54 to 1.56 Å.", "r²SCAN": 0.91, "HSE06": 0.92, "PBEsol": 0.91}, {"member": "C_N–Si_B(0)", "note": "The C has 3 B at 1.55 Å and 1 Si at 1.69 Å.", "r²SCAN": 1.11, "HSE06": 1.14, "PBEsol": 1.13}, {"member": "C_N–v_N(+2)", "note": "The C has 4 B at 1.48 to 1.64 Å.", "r²SCAN": 2.49, "HSE06": 2.53, "PBEsol": 2.48}, {"member": "C_N–v_N(0)", "note": "The C has 4 B at 1.51 to 1.58 Å.", "r²SCAN": 0.96, "HSE06": 0.97, "PBEsol": 0.95}], "agreement": {"margin": 0.1, "all methods": {"on_each_member's_sign": {"agree": 19, "disagree": 0}, "on_each_pair's_order": {"agree": 164, "disagree": 0, "too_close_to_tell": 7}}, "HSE06 against r²SCAN": {"on_each_member's_sign": {"agree": 19, "disagree": 0}, "on_each_pair's_order": {"agree": 164, "disagree": 0, "too_close_to_tell": 7}, "mean_difference": 0.0779, "mean_absolute_difference_as_percent_of_the_mean_size": 1.8, "mean_absolute_difference_in_changes_between_members_as_percent_of_their_mean_size": 2.3}, "PBEsol against r²SCAN": {"on_each_member's_sign": {"agree": 19, "disagree": 0}, "on_each_pair's_order": {"agree": 164, "disagree": 0, "too_close_to_tell": 7}, "mean_difference": -0.138, "mean_absolute_difference_as_percent_of_the_mean_size": 3.1, "mean_absolute_difference_in_changes_between_members_as_percent_of_their_mean_size": 4.2}}}]}